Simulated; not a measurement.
{"what": "One H atom of 5 eV hits GaN(0001), with three Cl for every four top Ga atoms, along the normal, as an ion from a plasma would", "aimed_at": "a point 0.1 Å from the highest Ga atom", "series": "Other records change one of the energy, the projectile, the angle, the aim and the surface.", "method": "Born–Oppenheimer dynamics on r²SCAN forces from plane-wave PAW DFT in VASP, at a cutoff of 400 eV, with the PAW files N_GW_new, Ga_d_GW, H_GW and Cl_h, the Γ point, Gaussian smearing of 0.08 eV and no dipole correction. Our script moved the atoms by velocity Verlet, with a varying time step. The slab was relaxed in r²SCAN, to forces of 0.03 eV/Å, and starts at rest, with no thermal or zero-point motion. The H arrives as a neutral atom with 5 eV far from the surface, and stands for an ion that has been neutralised on its way in. It starts spin-polarised, and the total spin is free to change. The atoms at the slab's back are on weak springs, with friction and a mass of at least 16 daltons, so that they take up the shock as a deep solid would. Atoms over 4.1 Å to the side of the first contact have a weaker friction, which takes up what would have spread sideways, unless the projectile has touched them or they're off their sites. Spin-polarised states are tried as atoms come loose. They're also tried every 70 steps while a bond is broken. If a trial's state is lower, and the atom or group that gains the moment is loose, that gets the difference back as motion, having been pulled back by too high a state. Otherwise the difference is lost. Whatever comes clear of the slab is taken out of the cell, and its energy is corrected for the rest of its way by calculating it and the slab apart. The run ends 60 fs after the last atom had 1 eV or was on its way out, or at a limit of time or steps. It goes on for up to 510 fs after the hardest collision while a halogen, or a projectile heavier than He, is driven in and most of the energy is potential, since it may then rebound. If a bond has changed, an atom other than H is over 2 Å from its place, or the slab has gained or lost an atom, it's then relaxed with its back held, which is a sudden quench.", "surface": "The slab was cut from the bulk crystal, with 4 bilayers, and H on three in four of the back's N atoms, which fills its bands. The lowest 2 bilayers and those H are held. The best arrangements from annealing with the learned potential PET-MAD-S were at most 0.01 eV lower in DFT. The slab is undoped, so the field of the crystal's spontaneous polarisation isn't screened by carriers. In the pattern that was calculated for this cell, two Cl in three lean into uneven bridges. For this impact it was thickened by 5.1 Å of its crystal. The cell is Ga₇₂Cl₉N₇₂H₉, over 105 Å², and 16.7 Å thick. Here only 33 atoms count as its back, and the rest are free.", "known_errors": "This is one trajectory, and no yield or mean. The first collision changes smoothly with the aim and the energy, but what leaves and what damage stays can change wholly with a shift of a few tenths of an Å, as a real surface's vibrations would bring. The surface is undamaged, where one under a plasma is soon disordered. The electrons stay in their ground state, so an ion's neutralisation energy and any heating of the electrons are left out. Along the part of its path that lies no more than 1 Å outside the slab, Lindhard and Scharff's formula puts the projectile's loss to them at 0.7 eV (13% of its energy), which is only a rough guide for so slow an atom, and ignores the slab's gap, which should lessen it. The usual cells' sizes and frictions were tested with the learned potential NEP89 and a ZBL repulsion, on 780 impacts of Ar at 25 to 75 eV on 13 surfaces, against cells of about 800 to 1,500 atoms, which for the amorphous ones were wider but no deeper. The projectile's fate was the same in 97%, and the energy that it kept differed by a mean 0.4% of the impact's. Where either cell lost an atom off its top, both lost as many in about 70%. The counts of broken bonds differed by 28% of their mean. This sort of impact hasn't been checked against measurements.", "depths": "Depths count down from the host's top, which is the highest atom of its own elements in the slab at rest, outside any loose molecule, and are negative above that. Bonds are judged by distance.", "first_atoms_near_the_line_of_flight_in_r²SCAN": [{"atom": "Cl", "depth_Å": -1.8, "off_the_line_by_Å": 1.78, "bonded_to": "2 Ga", "its_shortest_bond_Å": 2.32, "Bader_charge_e": -0.59}, {"atom": "Cl", "depth_Å": -1.84, "off_the_line_by_Å": 1.85, "bonded_to": "2 Ga", "its_shortest_bond_Å": 2.3, "Bader_charge_e": -0.6}, {"atom": "Ga", "depth_Å": 0.0, "off_the_line_by_Å": 0.1, "bonded_to": "2 Cl and 3 N", "its_shortest_bond_Å": 1.95, "Bader_charge_e": 1.63}, {"atom": "N", "depth_Å": 0.74, "off_the_line_by_Å": 1.71, "bonded_to": "4 Ga", "its_shortest_bond_Å": 1.94, "Bader_charge_e": -1.57}], "outcome_in_r²SCAN": "The H is reflected, and keeps 4.59 eV (91.8% of its energy). Nothing else leaves within 88 fs. No bond is left broken or new.", "the_trajectory_in_r²SCAN": {"fs": 88, "steps": 118, "the_projectile's_greatest_depth_Å": -1.04, "its_closest_approaches_Å": {"Cl": 1.8, "Ga": 1.05, "N": 2.46}, "what_came_clear": [{"what": "H", "through": "the top", "clear_after_fs": 28, "kinetic_energy_far_away_eV": 4.59, "degrees_from_the_normal": 23, "turned_by_degrees": 157, "cost_of_the_rest_of_its_way_when_taken_out_eV": 0.02}], "greatest_kinetic_energy_of_one_of_the_slab's_atoms_eV": {"N": {"in_the_trajectory": 0.01, "from_a_head-on_collision_of_two_free_atoms": 1.25}, "Ga": {"in_the_trajectory": 0.3, "from_a_head-on_collision_of_two_free_atoms": 0.28}, "Cl": {"in_the_trajectory": 0.04, "from_a_head-on_collision_of_two_free_atoms": 0.54}}, "where_the_energy_is_at_the_end_eV": {"the_motion_of_all_that_left": 4.59, "the_motion_of_all_that_stayed": 0.08, "potential_energy": 0.3, "taken_up_by_friction": 0.0, "lost_by_the_total's_error": 0.03}, "some_steps": {"columns": ["fs", "the projectile's depth, Å", "its kinetic energy, eV", "its nearest atom, Å", "the slab's kinetic energy, eV", "the potential energy, eV"], "rows": [[0.3, -4.16, 5.03, "Cl 2.96", 0.0, -0.03], [2.3, -3.53, 4.98, "Cl 2.48", 0.0, 0.02], [4.4, -2.9, 4.74, "Cl 2.10", 0.0, 0.24], [6.5, -2.28, 4.32, "Cl 1.85", 0.0, 0.67], [8.7, -1.65, 4.64, "Ga 1.65", 0.01, 0.32], [11.4, -1.04, 0.22, "Ga 1.05", 0.11, 4.71], [11.8, -1.05, 0.47, "Ga 1.06", 0.15, 4.4], [14.4, -1.64, 4.68, "Ga 1.71", 0.36, -0.05], [18.7, -2.79, 4.47, "Cl 2.12", 0.37, 0.15], [20.9, -3.36, 4.55, "Cl 2.16", 0.36, 0.08], [23.0, -3.94, 4.6, "Cl 2.39", 0.35, 0.03], [27.2, -5.1, 4.61, "Cl 3.19", 0.32, 0.05], [68.7, null, null, null, 0.12, 0.27]]}}, "the_hardest_collision": {"about": "The step with the greatest force on the projectile, before anything had left. Its potential energy counts from the slab at rest and the projectile far away, and is a single point in each method on r²SCAN's structures.", "fs": 11.4, "depth_Å": -1.04, "nearest_atom": "Ga", "distance_Å": 1.05, "r²SCAN_force_eV_per_Å": 25.2, "the_projectile's_kinetic_energy_eV": 0.22, "potential_energy_eV": {"r²SCAN": 4.71, "r²SCAN+rVV10": 4.67, "PBEsol": 4.42, "RPBE": 4.92}, "the_methods'_spread": "0.50 eV, which is 10% of the impact's energy"}, "starting_structure": {"about": "36 atoms at and beneath the first contact, relaxed in r²SCAN. All places are in Cartesian Å, with x and y from the aim, and z from the host's top. The line of flight crosses x = y = 0 at z = 0.00.", "cell": [[-5.503, 9.531, 0.0], [-11.006, 0.0, 0.0], [0.0, 0.0, 30.7]], "r²SCAN_gap_on_these_k-points_eV": 2.55, "atoms": ["Cl -2.49 -1.64 2.10", "Cl -3.16 1.91 2.10", "Cl 1.28 -1.34 1.84", "Cl 0.23 1.76 1.80", "Cl 3.54 2.56 1.80", "Ga -0.09 -0.03 0.00", "Ga -2.90 -1.62 -0.04", "Ga -2.97 1.55 -0.04", "Ga 2.51 -1.64 -0.09", "Ga -0.16 -3.29 -0.09", "Ga 2.65 1.61 -0.12", "Ga -0.16 3.00 -0.13", "N -1.02 -1.64 -0.66", "N 4.36 -1.72 -0.66", "N -3.85 -0.06 -0.68", "N -1.21 -4.82 -0.73", "N 1.71 0.03 -0.74", "N -1.06 4.61 -0.74", "N -1.16 1.46 -0.75", "N 4.48 1.51 -0.75", "N 1.65 -3.24 -0.77", "N 1.65 3.12 -0.79", "Ga -1.08 -1.64 -2.64", "Ga -3.85 -0.05 -2.64", "Ga 1.67 -0.03 -2.69", "Ga -1.12 1.51 -2.69", "Ga 1.65 -3.23 -2.71", "Ga 1.65 3.12 -2.74", "N -2.91 -1.63 -3.31", "N -2.96 1.54 -3.31", "N -0.19 -3.24 -3.32", "N -0.17 -0.06 -3.33", "N 2.57 -1.63 -3.33", "N 2.60 1.54 -3.35", "N -0.19 3.09 -3.35", "Ga -0.18 -0.06 -5.28"]}, "run_times": ["r²SCAN relaxation in VASP (162 atoms): 3,050 s on 32 vCPUs (AMD EPYC).", "single points of a free atom or molecule in VASP, in several spin states (r²SCAN) (1 atoms): 30 s on 16 vCPUs (AMD EPYC).", "a leg of a r²SCAN trajectory in VASP, 3 runs (163 atoms): 6,199 to 7,394 s each on 32 vCPUs (AMD EPYC, Intel Xeon).", "single points in VASP (r²SCAN, r²SCAN+rVV10, PBEsol, RPBE), 2 runs (162 to 163 atoms): 408 to 1,139 s each on 32 vCPUs (AMD EPYC).", "single points of a free atom or molecule in VASP, in several spin states (r²SCAN, r²SCAN+rVV10, PBEsol, RPBE) (1 atoms): 65 s on 16 vCPUs (AMD EPYC).", "r²SCAN single point in VASP, with Bader's charges by critic2 (162 atoms): 350 s on 32 vCPUs (AMD EPYC)."]}